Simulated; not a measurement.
{"formula": "La3Ge7", "space_group": "Cmmm", "property": "orbital make-up of the electronic states", "method": {"name": "r²SCAN, with Löwdin's projections of the states", "program": "our DFT code", "known_error": "In our tests on 61 crystals, our DFT code and VASP agreed within 0.05 eV on a centre and 1 point on a share nine times in ten, but another choice of orbitals often changes a share by 10 to 60% of itself, and typically moves a centre by 0.1 eV, or by 0.3 for an early metal's d and 0.7 for a metal's p."}, "notes": ["Our DFT code projects the states on free atoms' orbitals, made orthogonal by Löwdin's method, and our own script averages over energy, so counts and shares are approximate.", "A shell's centre is the mean energy of the middle 80% of its filled states, over all its element's atoms, and its marks are the means around their 10% and 90% points. Its count includes its share of the bonds, so a formally empty shell has one too.", "Energies are from the Fermi level, and states are counted down to −12 eV, or −17 for La 5d, Ge 4s and Ge 4p. A shell may have gaps between its marks, so its centre is a mean and needn't be a level. Weight in a distant band can pull a mark far out, and the centre too.", "Densities of states are of both spins, and are converged to about 5%, except beside narrow peaks and in dips. Those at the Fermi level are averaged over about 0.1 eV, so beside a steep edge they take in its tail.", "The rest of the states lies in shells that aren't named, such as most elements' outer s, or in no orbital, as between the atoms. Most metals' empty p shells aren't projected on, so their neighbours' counts and shares take in part of that weight.", "The d shell of La is wide enough to take in part of the neighbours' states, so its weight in the filled states and at the Fermi level can be too high.", "The f shell of La is empty in the free atom, so its count is mixed in from other states, and its weight in the filled states and at the Fermi level depends much on the projection."], "values": {"filled_shells": {"La 5d": {"electrons_per_atom": 2.3, "centre_eV": -2.7, "lower_mark_eV": -8.3, "upper_mark_eV": -0.5}, "La 4f": {"electrons_per_atom": 0.2, "centre_eV": -1.39, "lower_mark_eV": -5.5, "upper_mark_eV": -0.1}, "Ge 4s": {"electrons_per_atom": 1.5, "centre_eV": -7.9, "lower_mark_eV": -10.0, "upper_mark_eV": -4.2}, "Ge 4p": {"electrons_per_atom": 2.5, "centre_eV": -2.41, "lower_mark_eV": -8.1, "upper_mark_eV": -0.6}}, "states_at_the_fermi_level_per_eV_per_atom": 0.46, "mean_states_per_eV_per_atom_in_ranges_from_the_fermi_level": {"−1.5 to 0 eV": 0.62, "−0.3 to 0 eV": 0.56, "0 to 0.3 eV": 0.35, "0 to 1.5 eV": 0.45}, "shares_at_the_fermi_level_percent": {"Ge 4p": 59, "La 5d": 24, "La 4f": 7, "Ge 4s": 7, "the rest": 3}, "states_at_the_fermi_level_per_eV_per_atom_of_its_element": {"La 5d": 0.36, "La 4f": 0.11, "Ge 4s": 0.044, "Ge 4p": 0.39}}, "structure": {"cell": {"a": 4.179, "b": 26.193, "c": 4.315}, "sites": [["La", "2a", 0, 0, 0], ["La", "4i", 0, 0.1784, 0], ["Ge", "2c", 0.5, 0, 0.5], ["Ge", "4i", 0, 0.4108, 0], ["Ge", "4j", 0, 0.0899, 0.5], ["Ge", "4j", 0, 0.2788, 0.5]], "relaxed_in": "r²SCAN", "starting_structure": "a guess, made by putting other elements into another crystal's structure, and relaxing or resizing it with learned potentials"}, "ground_state": {"method": "r²SCAN", "program": "our DFT code", "energy_above_hull_meV_per_atom": 141, "magnetic_order": "none"}, "notes_on_the_results": {"notes": ["Within 1.5 eV of the Fermi level the density of states, per eV and atom and averaged over about 0.1 eV, is highest (0.75) at −1.05 eV. Within 1.5 eV of the Fermi level it is lowest (0.34) at +0.15 eV."]}, "run_times": {"this_property": ["Our DFT code, r²SCAN single point with density of states (10 atoms, 648 k-points, 3,840-point k-mesh for the density of states): 69 s on 16 vCPUs (AMD EPYC)."]}}